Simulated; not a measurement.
{"formula": "Zr4C3Sb", "space_group": "P6_3/mmc", "property": "Bader charges", "method": {"name": "r²SCAN, with Bader's analysis of the density", "program": "our DFT code", "known_error": "In our tests on over 100 crystals, our DFT code's and VASP's mean charges of an element differed by 0.01 e in the median, and by about 0.3 e at most, in perchlorates, where our DFT code's match a calculation with all the electrons."}, "notes": ["Sites are numbered by element in the order of the structure's list, and are given only where an element's atoms differ by 0.05 e or more.", "A Bader charge is not an oxidation state: in a salt it's usually smaller, and in an alloy it also counts how the atoms share the space.", "Our own script averages the atoms' charges, and gives any maximum of the density on a bond between two like atoms of a non-metal or metalloid to those atoms.", "Electrons between the atoms, as in an electride, count as an atom's unless the density has a maximum there.", "The values leave out spin–orbit coupling."], "values": {"mean_charges_e": {"Zr": 1.82, "C": -2.09, "Sb": -1.03}, "charges_of_unlike_sites_e": {"Zr1": 1.7, "Zr2": 1.95}, "mean_basin_volumes_Å3": {"Zr": 12.7, "C": 15.0, "Sb": 28.2}}, "structure": {"cell": {"a": 3.388, "c": 24.919}, "sites": [["Zr", "4e", 0, 0, 0.157], ["Zr", "4f", "1/3", "2/3", 0.0524], ["C", "2a", 0, 0, 0], ["C", "4f", "1/3", "2/3", 0.6105], ["Sb", "2c", "1/3", "2/3", 0.25]], "relaxed_in": "r²SCAN", "starting_structure": "a guess, made by putting other elements into a known structure and scaling its cell"}, "ground_state": {"method": "r²SCAN", "program": "our DFT code", "energy_above_hull_meV_per_atom": 1, "magnetic_order": "none"}, "run_times": {"this_property": ["Our DFT code, r²SCAN single point with Bader charges (16 atoms, 450 k-points): 33 s on 4 vCPUs (AMD EPYC)."]}}